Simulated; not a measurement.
{"series": "Paramagnetic pairs with Si on a site of As in zinc-blende GaAs, at the charge +1", "what_changes": "its partner (a small v is a vacancy)", "about": "These values are gathered from the members' own records, and the series may have further members that aren't given here. A pair of members is compared in the methods that have both. The methods disagree on it if two put it in opposite orders, each by more than any stated margin, and it's otherwise too close to tell if one is within that margin. Signs are counted likewise. A percentage is null where the mean size is within the margin. Agreement between methods doesn't show that they're right.", "quantities": [{"quantity": "the principal hyperfine coupling of ⁷⁵As, for the shell and along the axis where it's largest in HSE06, in MHz", "methods_and_checks": ["These are calculated by DFT in VASP, in HSE06, a dielectric-dependent PBE0, r²SCAN and PBEsol, all at HSE06's static structure, with no spin–orbit coupling. Even in the hybrids, a small isotropic part can be off by tens of per cent or more for that reason, as each record's tests on radicals show. Each cell has one k-point. For the same spin density a coupling goes as 1/S. Against measured couplings, HSE06's median error in size was 7% for nuclei other than transition-metal guests' own, which passed our check, and 39% for those, which missed it: d³ and d⁵ ions were too small, and the d⁷ and d⁸ ions of Co, Ni and Cu too large."], "members": [{"member": "Ga_As, S = 1", "note": "another state is close", "HSE06": 30.3, "DD-PBE0": 28.7, "r²SCAN": 35.5, "PBEsol": 28.9}, {"member": "v_As, S = 1/2", "note": "never the lowest charge", "HSE06": 59.7, "DD-PBE0": 48.9, "r²SCAN": 65.5, "PBEsol": 40.9}], "agreement": {"margin": 1.0, "all methods": {"on_each_member's_sign": {"agree": 2, "disagree": 0}, "on_each_pair's_order": {"agree": 1, "disagree": 0}}, "DD-PBE0 against HSE06": {"on_each_member's_sign": {"agree": 2, "disagree": 0}, "on_each_pair's_order": {"agree": 1, "disagree": 0}, "mean_difference": -6.2, "mean_absolute_difference_as_percent_of_the_mean_size": 13.8, "mean_absolute_difference_in_changes_between_members_as_percent_of_their_mean_size": 31.3}, "r²SCAN against HSE06": {"on_each_member's_sign": {"agree": 2, "disagree": 0}, "on_each_pair's_order": {"agree": 1, "disagree": 0}, "mean_difference": 5.5, "mean_absolute_difference_as_percent_of_the_mean_size": 12.2, "mean_absolute_difference_in_changes_between_members_as_percent_of_their_mean_size": 2.0}, "PBEsol against HSE06": {"on_each_member's_sign": {"agree": 2, "disagree": 0}, "on_each_pair's_order": {"agree": 1, "disagree": 0}, "mean_difference": -10.1, "mean_absolute_difference_as_percent_of_the_mean_size": 22.4, "mean_absolute_difference_in_changes_between_members_as_percent_of_their_mean_size": 59.2}}}, {"quantity": "the principal hyperfine coupling of ⁶⁹Ga, for the shell and along the axis where it's largest in HSE06, in MHz", "methods_and_checks": ["These are calculated by DFT in VASP, in HSE06, a dielectric-dependent PBE0, r²SCAN and PBEsol, all at HSE06's static structure, with no spin–orbit coupling. Even in the hybrids, a small isotropic part can be off by tens of per cent or more for that reason, as each record's tests on radicals show. Each cell has one k-point. For the same spin density a coupling goes as 1/S. Against measured couplings, HSE06's median error in size was 7% for nuclei other than transition-metal guests' own, which passed our check, and 39% for those, which missed it: d³ and d⁵ ions were too small, and the d⁷ and d⁸ ions of Co, Ni and Cu too large."], "members": [{"member": "Ga_As, S = 1", "note": "another state is close", "HSE06": -232.0, "DD-PBE0": -169.0, "PBEsol": -100.0}, {"member": "v_As, S = 1/2", "note": "never the lowest charge", "HSE06": 927.0, "DD-PBE0": 787.0, "r²SCAN": 888.0, "PBEsol": 667.0}]}]}